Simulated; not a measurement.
{"formula": "K3YAs2O6", "space_group": "P-3m1", "property": "Bader charges", "method": {"name": "r²SCAN, with Bader's analysis of the density", "program": "our DFT code", "known_error": "In our tests on over 100 crystals, our DFT code's and VASP's mean charges of an element differed by 0.01 e in the median, and by about 0.3 e at most, in perchlorates, where our DFT code's match a calculation with all the electrons."}, "notes": ["A Bader charge is not an oxidation state: in a salt it's usually smaller, and in an alloy it also counts how the atoms share the space.", "Our own script averages the atoms' charges, and gives any maximum of the density on a bond between two like atoms of a non-metal or metalloid to those atoms.", "The remaining notes are on the crystal's structure and ground state.", "The gap in r²SCAN is typically 20 to 30% too narrow, by our tests."], "structure": {"cell": {"a": 5.848, "c": 7.011}, "sites": [["K", "1a", 0, 0, 0], ["K", "2d", "1/3", "2/3", 0.336], ["Y", "1b", 0, 0, 0.5], ["As", "2d", "1/3", "2/3", 0.8049], ["O", "6i", 0.1789, 0.8211, 0.69]], "relaxed_in": "r²SCAN", "starting_structure": "a guess, made by putting other elements into another crystal's structure, and relaxing or resizing it with learned potentials"}, "values": {"mean_charges_e": {"K": 0.84, "Y": 2.27, "As": 1.66, "O": -1.35}, "mean_basin_volumes_Å3": {"K": 19.2, "Y": 12.3, "As": 21.1, "O": 15.9}}, "ground_state": {"method": "r²SCAN", "program": "our DFT code", "energy_above_hull_meV_per_atom": 0, "magnetic_order": "none"}, "run_times": {"this_property": ["Our DFT code, r²SCAN single point with Bader charges (12 atoms, 243 k-points): 17 s on 4 vCPUs (Intel Xeon)."]}}